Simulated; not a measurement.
{"series": "Pairs of a vacancy of C with a defect on a site of Si in 3C-SiC, at the charge 0", "what_changes": "the partner", "about": "These values are gathered from the members' own records, and the series may have further members that aren't given here. A pair of members is compared in the methods that have both. The methods disagree on it if two put it in opposite orders, each by more than any stated margin, and it's otherwise too close to tell if one is within that margin. Signs are counted likewise. A percentage is null where the mean size is within the margin. Agreement between methods doesn't show that they're right.", "quantities": [{"quantity": "the relaxation volume, in Å³", "methods_and_checks": ["Plane-wave PAW DFT, from supercells' stresses, with each method on its own lattice. Against measurements, and as a share of their mean size, HSE06 missed the volumes of 12 dopants in Si, Ge, GaAs and diamond by 20% on average, the pressure shifts of 16 levels in Si, Ge, GaAs and InP by 19%, and the traceless dipoles of 6 defects in Si and diamond by 26%, with every clear sign right. Most of those levels' shifts are largely the band's own. No other host was checked, and so no oxide or nitride."], "members": [{"member": "Al on a site of Si", "HSE06": 1.3, "DD-r²SCAN": 1.5, "r²SCAN": 1.5}, {"member": "P on a site of Si", "HSE06": -2.3, "DD-r²SCAN": -1.9, "r²SCAN": -1.9}, {"member": "a vacancy of Si", "HSE06": -1.5, "DD-r²SCAN": -1.3, "r²SCAN": -1.1}], "agreement": {"margin": 0.7, "all methods": {"on_each_member's_sign": {"agree": 3, "disagree": 0}, "on_each_pair's_order": {"agree": 2, "disagree": 0, "too_close_to_tell": 1}}, "DD-r²SCAN against HSE06": {"on_each_member's_sign": {"agree": 3, "disagree": 0}, "on_each_pair's_order": {"agree": 2, "disagree": 0, "too_close_to_tell": 1}, "mean_difference": 0.267, "mean_absolute_difference_as_percent_of_the_mean_size": 15.7, "mean_absolute_difference_in_changes_between_members_as_percent_of_their_mean_size": 5.6}, "r²SCAN against HSE06": {"on_each_member's_sign": {"agree": 3, "disagree": 0}, "on_each_pair's_order": {"agree": 3, "disagree": 0}, "mean_difference": 0.333, "mean_absolute_difference_as_percent_of_the_mean_size": 19.6, "mean_absolute_difference_in_changes_between_members_as_percent_of_their_mean_size": 5.6}}}]}